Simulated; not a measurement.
{"material": "I4mm Pb₂ZrTiO₆(110) [perovskite (100)] on Fm-3m NaCl(110)", "family": "junctions of semiconductors and insulators", "design": {"substrate": "NaCl", "film": "Pb2ZrTiO6", "fit": 1}, "method": "One abrupt interface between two stoichiometric slabs in vacuum, at 0 K, with the film strained to the substrate. Indices are on the axes of each space group's standard setting. Each crystal was relaxed beforehand in r²SCAN+rVV10 in VASP. The learned potential PET-MAD ranked its faces and endings, and with D3 chose the arrangement, and but for magnetic metals and some other magnets set the film's thinning and inner displacements and each slab's far face, which DFT holds as they are. r²SCAN+rVV10 in our DFT code (PAW, 480 eV, dipole correction) relaxed up to 6 Å on each side of the interface, and the same atoms of each slab alone, for up to three pairs of endings. The values are those of the pair with the highest work of separation less the cost of its two cuts, which is the potential's less what the bare slabs gain in DFT. Band edges are those of the unstrained bulk crystals in HSE06, plus any spin–orbit shift, lined up by the atoms' potentials in each slab's middle, and followed to the interface along any field there. The spin–orbit shifts of Pb₂ZrTiO₆ are HSE06's own, on that build. They're how far the whole zone's edges move, against the mean potential, when the coupling is turned on.", "check_against_measurements": {"summary": "The valence offsets were compared with published measurements on 103 pairs, whatever face was measured, and the conduction offsets on 40, many of them derived from measured gaps. They were 0.91 and 0.93 eV off (root mean square). Half of the valence offsets were within 0.38 eV, but 19 missed by over 1 eV, and the worst by 3.9 eV. Sorted afterwards, those with a face that is said to be made neutral by a partly filled plane, or with a warning of a field, did no better than predicting no change, and those with a gap of over 6 eV were about 1.2 eV off. The work and the dipole are unchecked. About a fifth of the library was added after this comparison: most of its magnets, ordered alloys and semimetals, every crystal of over 24 atoms, and those with Pr, Nd or a noble gas.", "properties": {"valence offset": {"bar": "missed, with a mean error in a change of 0.92 eV, against a bar of 0.35 and 1.76 for predicting no change", "least_change_taken_as_resolved": "0.95 eV"}, "conduction offset": {"bar": "missed, with a mean error in a change of 0.70 eV, against a bar of 0.35 and 1.42 for predicting no change", "least_change_taken_as_resolved": "0.95 eV"}}}, "known_limit": "Our DFT code often warns that a k-mesh, which is shifted off Γ, lacks the crystal's symmetry. For 107 bulk crystals with that warning, the HSE06 gaps were within 0.1 eV of VASP's. Its effect on the slabs is untested.", "warnings": ["Pb₂ZrTiO₆ is a small ordered cell, which stands for a crystal whose mixed atoms are usually disordered. Its gap and band edges may differ from a random one's by a few tenths of an eV.", "Nothing tests how far the two crystals would react in time, or whether this interface could be grown. Other faces, endings or oxygen contents can give very different values."], "caution": "Some of these results are doubtful; see the notes after them.", "substrate": {"formula": "NaCl", "space_group": "Fm-3m", "lattice_lengths_A": [5.551, 5.551, 5.551], "face": "(110)", "cells_in_the_ending": 1, "outer_planes_before_relaxing": "NaCl, NaCl at 2.0 Å", "on_the_relaxed_bare_face": "each element's outermost atom lies at a depth of 0.0 Å for Cl and 0.2 Å for Na", "hse06_gap_eV": 6.69, "r2scan_rvv10_gap_without_spin_orbit_coupling_eV": 6.02, "spin_orbit_coupling_included": false, "bare_ionisation_energy_eV": 7.71, "bare_electron_affinity_eV": 1.03}, "film": {"formula": "Pb2ZrTiO6", "space_group": "I4mm", "lattice_lengths_A": [5.683, 5.683, 8.287], "face": "(110)", "cells_in_the_ending": 1, "outer_planes_before_relaxing": "ZrTiO₄, Pb₂O₂ at 2.0 Å", "on_the_relaxed_bare_face": "each element's outermost atom lies at a depth of 0.0 Å for O, 0.2 Å for Zr, 0.3 Å for Ti and 1.7 Å for Pb", "note": "The lattice lengths are the unstrained crystal's, and the bare levels the strained film's.", "hse06_gap_eV": 3.11, "r2scan_rvv10_gap_without_spin_orbit_coupling_eV": 2.58, "spin_orbit_coupling_included": true, "bare_ionisation_energy_eV": 5.92, "bare_electron_affinity_eV": 2.81}, "fit": "2 cells of Pb₂ZrTiO₆(110) on 3 of NaCl(110), with [1-11] along [001], in 65.4 Å² and 160 atoms; the film is strained by +2.4% and −4.2% in the plane and +1.0% along its normal", "values": {"valence_offset_eV": 1.54, "conduction_offset_eV": -2.03, "work_of_separation_J_per_m2": 0.76, "shortest_distance_across_A": 2.33, "interface_dipole_eV": -0.25, "alignment": "straddling (type I), with the lower conduction edge in Pb₂ZrTiO₆ and the higher valence edge in Pb₂ZrTiO₆"}, "standard_errors": {}, "definitions": {"valence_offset_eV": "The film's valence edge less the substrate's.", "conduction_offset_eV": "The film's conduction edge less the substrate's.", "work_of_separation_J_per_m2": "The energy to part the interface into two relaxed slabs, with the film still strained.", "shortest_distance_across_A": "The shortest distance between an atom of the substrate and one of the film.", "interface_dipole_eV": "How far joining raises the film's levels against the substrate's, from where a common vacuum level puts them."}, "search": ["the learned potential PET-MAD, with D3's dispersion, relaxed 32 placings of 2 pairs of endings, and has a work of separation of 0.82 J/m² for this one", "NaCl ends, before relaxing and in one cell of its face, in NaCl, NaCl at 2.0 Å", "Pb₂ZrTiO₆ ends, before relaxing and in one cell of its face, in ZrTiO₄, Pb₂O₂ at 2.0 Å", "Pb₂ZrTiO₆'s indices are on its ordered cell's axes, and its (110) is the (100) face of its parent perovskite"], "other_endings": ["in the same DFT with Pb₂ZrTiO₆ ending in Pb₂O₂, ZrTiO₄ at 2.1 Å, which ranks 0.45 J/m² behind: valence offset +1.83 eV, conduction offset −1.75 eV, dipole −0.30 eV and work of separation 0.32 J/m², with a bare ionisation energy of 5.59 eV for Pb₂ZrTiO₆ and O–Na nearest across (its joined cell's furthest atom, of O, moved 0.48 Å)"], "bonding": "shortest distance across 2.33 Å (O–Na, the film's atom first); contacts within 1.17 times their covalent radii and 0.7 Å of both atoms' shortest: O–Na 7.6 per nm² at 2.33–2.51 Å, Zr–Cl 3.1 per nm² at 2.66–2.68 Å, Ti–Cl 1.5 per nm² at 2.72 Å, Ti–Na 1.5 per nm² at 3.01 Å, Zr–Na 1.5 per nm² at 3.11 Å", "structure": {"cell_A": [[0.0, 5.551, 0.0], [-11.776, 0.0, 0.0], [0.0, 0.0, 51.84]], "symbols": "Na Cl Na Cl Na Cl Na Cl Na Cl Na Cl Na Cl Na Cl Na Cl Na Cl Na Cl Na Cl Na Cl Na Cl Na Cl Na Cl Na Cl Na Cl Na Cl Na Cl Na Cl Na Cl Na Cl Na Cl Na Cl Na Cl Na Cl Na Cl Na Cl Na Cl O Pb Pb O Zr Ti O O O O O Pb Pb O Zr Ti O O O O O Pb Pb O Zr Ti O O O O O Pb Pb O Zr Ti O O O O O Pb Pb O Zr Ti O O O O O Pb Pb O Zr Ti O O O O O Pb Pb O Zr Ti O O O O O Pb Pb O Zr Ti O O O O O Pb Pb O Zr Ti O O O O O Pb Pb O Zr Ti O O O O", "substrate_atoms": 60, "positions_from_the_learned_potential_A": [[-5.89, 2.78, 6.97], [-5.88, 5.55, 6.77], [-7.84, 0.0, 8.69], [-3.93, 2.78, 8.78], [-5.89, 2.78, 10.76], [-5.89, 5.55, 10.71], [-3.93, 0.0, 12.69], [-7.85, 2.78, 12.69], [-5.89, 2.78, 14.66], [-5.89, 0.0, 14.66], [-7.85, 0.0, 16.62], [-3.93, 2.78, 16.62], [-5.89, 2.78, 18.58], [-5.89, 0.0, 18.58], [-7.87, 5.54, 20.56], [-7.88, 2.76, 20.59], [-5.8, 2.91, 22.39], [-5.85, 0.11, 22.44], [-7.54, 5.13, 24.55], [-7.52, 2.42, 24.39], [-1.97, 2.78, 6.97], [-1.96, 5.55, 6.77], [-3.92, 0.0, 8.69], [-0.0, 2.78, 8.78], [-1.97, 2.78, 10.76], [-1.96, 5.55, 10.71], [-0.0, 0.0, 12.69], [-3.93, 2.78, 12.69], [-1.96, 2.78, 14.66], [-1.96, 0.0, 14.66], [-3.93, 0.0, 16.62], [-0.0, 2.78, 16.62], [-1.96, 2.78, 18.58], [-1.96, 0.0, 18.58], [-3.93, 0.04, 20.49], [-3.93, 2.81, 20.48], [-2.07, 2.91, 22.39], [-2.01, 0.11, 22.44], [-3.98, 0.76, 24.54], [-3.94, 3.49, 24.44], [-9.82, 2.78, 6.97], [-9.81, 5.55, 6.77], [-11.77, 0.0, 8.69], [-7.85, 2.78, 8.78], [-9.82, 2.78, 10.76], [-9.81, 5.55, 10.71], [-7.85, 0.0, 12.69], [0.0, 2.78, 12.69], [-9.81, 2.78, 14.66], [-9.81, 0.0, 14.66], [0.0, 0.0, 16.62], [-7.85, 2.78, 16.62], [-9.81, 2.78, 18.58], [-9.81, 0.0, 18.58], [-11.76, 5.54, 20.56], [-11.74, 2.77, 20.61], [-9.79, 2.53, 22.62], [-9.77, 5.31, 22.76], [-0.19, 5.16, 24.39], [-0.33, 2.43, 24.37], [-1.22, 2.15, 45.07], [-9.4, 1.92, 45.04], [-0.52, 4.39, 45.04], [-9.98, 4.2, 44.96], [-0.9, 1.71, 43.09], [-9.73, 4.54, 43.12], [-11.06, 0.54, 43.22], [-8.77, 2.86, 42.99], [-8.24, 0.11, 43.18], [-11.65, 3.48, 43.01], [-10.0, 4.52, 41.1], [-0.69, 4.44, 40.97], [-9.52, 1.78, 41.0], [-1.15, 1.82, 40.99], [-9.74, 4.5, 39.01], [-0.92, 1.73, 39.01], [-8.38, 3.12, 39.01], [-11.45, 0.41, 39.01], [-11.48, 3.21, 39.01], [-8.44, 0.51, 39.01], [-1.16, 1.83, 37.03], [-9.49, 1.65, 36.96], [-0.66, 4.43, 36.99], [-9.99, 4.6, 36.92], [-0.91, 1.73, 34.95], [-9.75, 4.5, 34.95], [-11.32, 0.35, 34.95], [-8.51, 3.18, 34.95], [-8.53, 0.43, 34.95], [-11.39, 3.29, 34.95], [-9.99, 4.6, 32.97], [-0.66, 4.43, 32.9], [-9.49, 1.66, 32.93], [-1.16, 1.83, 32.86], [-9.74, 4.53, 30.94], [-0.93, 1.67, 30.89], [-8.39, 3.09, 30.76], [-11.45, 0.37, 31.01], [-11.47, 3.15, 30.83], [-8.39, 0.46, 31.05], [-1.11, 1.51, 28.89], [-9.56, 1.85, 28.83], [-0.84, 4.36, 28.88], [-9.97, 4.81, 28.89], [-0.86, 1.68, 26.88], [-9.79, 4.58, 27.12], [-11.36, 0.14, 26.6], [-8.47, 3.2, 27.2], [-8.5, 0.29, 26.69], [-11.24, 3.09, 27.25], [-7.1, 2.15, 45.07], [-3.52, 1.92, 45.04], [-6.4, 4.39, 45.04], [-4.09, 4.2, 44.96], [-6.79, 1.71, 43.09], [-3.84, 4.54, 43.12], [-5.17, 0.54, 43.22], [-2.88, 2.86, 42.99], [-2.35, 0.11, 43.18], [-5.76, 3.48, 43.01], [-4.11, 4.52, 41.1], [-6.58, 4.44, 40.97], [-3.63, 1.78, 41.0], [-7.04, 1.82, 40.99], [-3.86, 4.5, 39.01], [-6.81, 1.73, 39.01], [-2.49, 3.12, 39.01], [-5.57, 0.41, 39.01], [-5.59, 3.21, 39.01], [-2.55, 0.51, 39.01], [-7.05, 1.83, 37.03], [-3.6, 1.65, 36.96], [-6.54, 4.43, 36.99], [-4.1, 4.6, 36.92], [-6.8, 1.73, 34.95], [-3.87, 4.5, 34.95], [-5.43, 0.35, 34.95], [-2.62, 3.18, 34.95], [-2.64, 0.43, 34.95], [-5.5, 3.29, 34.95], [-4.1, 4.6, 32.97], [-6.55, 4.43, 32.9], [-3.6, 1.66, 32.93], [-7.04, 1.83, 32.86], [-3.88, 4.52, 30.88], [-6.8, 1.69, 30.88], [-2.5, 3.09, 30.72], [-5.54, 0.39, 30.97], [-5.57, 3.16, 30.84], [-2.52, 0.45, 31.02], [-6.98, 1.56, 28.9], [-3.69, 1.77, 28.73], [-6.67, 4.41, 28.75], [-4.03, 4.75, 28.78], [-6.82, 1.7, 26.86], [-3.83, 4.49, 26.94], [-5.47, 0.27, 26.5], [-2.49, 3.17, 27.14], [-2.65, 0.34, 26.58], [-5.41, 3.14, 27.15]], "relaxed_positions_A": [[-5.89, 2.78, 6.97], [-5.88, 5.55, 6.77], [-7.84, 0.0, 8.69], [-3.93, 2.78, 8.78], [-5.89, 2.78, 10.76], [-5.89, 5.55, 10.71], [-3.93, 0.0, 12.69], [-7.85, 2.78, 12.69], [-5.89, 2.78, 14.66], [-5.89, 0.0, 14.66], [-7.85, 0.0, 16.62], [-3.93, 2.78, 16.62], [-5.89, 2.78, 18.58], [-5.89, 0.0, 18.58], [-7.88, 5.52, 20.62], [-7.89, 2.74, 20.58], [-5.82, 2.87, 22.39], [-5.85, 0.08, 22.45], [-7.2, 4.97, 24.85], [-7.54, 2.35, 24.39], [-1.97, 2.78, 6.97], [-1.96, 5.55, 6.77], [-3.92, 0.0, 8.69], [-0.0, 2.78, 8.78], [-1.97, 2.78, 10.76], [-1.96, 5.55, 10.71], [0.0, 0.0, 12.69], [-3.93, 2.78, 12.69], [-1.96, 2.78, 14.66], [-1.96, 0.0, 14.66], [-3.93, 0.0, 16.62], [0.0, 2.78, 16.62], [-1.96, 2.78, 18.58], [-1.96, 0.0, 18.58], [-3.93, 0.02, 20.5], [-3.93, 2.8, 20.47], [-2.07, 2.9, 22.4], [-2.02, 0.11, 22.45], [-3.98, 0.79, 24.59], [-3.95, 3.5, 24.43], [-9.82, 2.78, 6.97], [-9.81, 5.55, 6.77], [-11.77, 0.0, 8.69], [-7.85, 2.78, 8.78], [-9.82, 2.78, 10.76], [-9.81, 5.55, 10.71], [-7.85, 0.0, 12.69], [0.0, 2.78, 12.69], [-9.81, 2.78, 14.66], [-9.81, 0.0, 14.66], [0.0, 0.0, 16.62], [-7.85, 2.78, 16.62], [-9.81, 2.78, 18.58], [-9.81, 0.0, 18.58], [-11.74, 5.53, 20.59], [-11.74, 2.76, 20.59], [-9.79, 2.52, 22.66], [-9.79, 5.29, 22.76], [-0.2, 5.17, 24.42], [-0.33, 2.45, 24.37], [-1.22, 2.17, 45.08], [-9.4, 1.94, 45.05], [-0.52, 4.4, 45.05], [-9.98, 4.21, 44.97], [-0.9, 1.73, 43.1], [-9.73, 4.56, 43.13], [-11.06, 0.55, 43.23], [-8.77, 2.88, 43.0], [-8.24, 0.13, 43.19], [-11.65, 3.5, 43.02], [-10.0, 4.54, 41.11], [-0.69, 4.45, 40.98], [-9.52, 1.79, 41.01], [-1.15, 1.84, 41.0], [-9.74, 4.52, 39.02], [-0.92, 1.75, 39.02], [-8.38, 3.14, 39.02], [-11.45, 0.43, 39.02], [-11.48, 3.22, 39.02], [-8.44, 0.53, 39.02], [-1.16, 1.84, 37.04], [-9.49, 1.67, 36.97], [-0.66, 4.45, 37.0], [-9.99, 4.62, 36.93], [-0.91, 1.75, 34.96], [-9.75, 4.52, 34.96], [-11.32, 0.37, 34.96], [-8.51, 3.2, 34.96], [-8.53, 0.45, 34.96], [-11.39, 3.31, 34.96], [-9.99, 4.62, 32.98], [-0.66, 4.45, 32.91], [-9.49, 1.67, 32.94], [-1.16, 1.85, 32.87], [-9.74, 4.54, 30.95], [-0.93, 1.7, 30.91], [-8.35, 3.13, 30.75], [-11.47, 0.36, 31.01], [-11.45, 3.15, 30.84], [-8.4, 0.49, 31.04], [-1.13, 1.52, 28.9], [-9.57, 1.85, 28.79], [-0.83, 4.39, 28.89], [-9.98, 4.82, 28.89], [-0.88, 1.7, 26.89], [-9.8, 4.6, 27.12], [-11.38, 0.16, 26.6], [-8.47, 3.25, 27.17], [-8.51, 0.35, 26.77], [-11.24, 3.1, 27.26], [-7.1, 2.17, 45.08], [-3.52, 1.94, 45.05], [-6.4, 4.4, 45.05], [-4.09, 4.21, 44.97], [-6.79, 1.73, 43.1], [-3.84, 4.56, 43.13], [-5.17, 0.55, 43.23], [-2.88, 2.88, 43.0], [-2.36, 0.13, 43.19], [-5.76, 3.5, 43.02], [-4.12, 4.54, 41.11], [-6.58, 4.45, 40.98], [-3.63, 1.79, 41.01], [-7.04, 1.84, 41.0], [-3.86, 4.52, 39.02], [-6.81, 1.75, 39.02], [-2.49, 3.14, 39.02], [-5.57, 0.43, 39.02], [-5.59, 3.22, 39.02], [-2.55, 0.53, 39.02], [-7.05, 1.84, 37.04], [-3.6, 1.67, 36.97], [-6.54, 4.45, 37.0], [-4.1, 4.62, 36.93], [-6.8, 1.75, 34.96], [-3.87, 4.52, 34.96], [-5.43, 0.37, 34.96], [-2.62, 3.2, 34.96], [-2.64, 0.45, 34.96], [-5.5, 3.31, 34.96], [-4.1, 4.62, 32.98], [-6.55, 4.45, 32.91], [-3.6, 1.67, 32.94], [-7.04, 1.85, 32.87], [-3.88, 4.53, 30.9], [-6.81, 1.71, 30.89], [-2.47, 3.13, 30.72], [-5.56, 0.38, 30.97], [-5.55, 3.17, 30.85], [-2.54, 0.49, 31.02], [-6.96, 1.6, 28.91], [-3.67, 1.77, 28.79], [-6.68, 4.43, 28.82], [-4.05, 4.79, 28.79], [-6.81, 1.75, 26.87], [-3.84, 4.49, 26.95], [-5.51, 0.3, 26.43], [-2.5, 3.21, 27.15], [-2.67, 0.37, 26.59], [-5.41, 3.2, 27.13]], "largest_force_eV_per_A": 0.046}, "notes_on_the_results": {"warnings": ["Alone, the slab of Pb₂ZrTiO₆ carries a field, by which its bare levels were moved 0.12 eV.", "The comparison with measurements had no search of the whole zone, and took every spin–orbit shift from r²SCAN, so it doesn't test how the edges of Pb₂ZrTiO₆ are found here."]}, "run_times": ["structure search with the learned potential PET-MAD and D3 (160 atoms): 493 s on 16 vCPUs (AMD EPYC).", "r²SCAN+rVV10 potentials and edges of a bulk crystal in our DFT code, 2 runs (2 to 10 atoms): 4 to 7 s each on 16 vCPUs (AMD EPYC).", "HSE06 band edges of a bulk crystal in our DFT code, 2 runs (2 to 10 atoms): 5 to 39 s each on 16 vCPUs (Intel Xeon).", "r²SCAN+rVV10 relaxation of a slab in our DFT code, 5 runs (60 to 160 atoms): 58 to 1,052 s each on 16 vCPUs (AMD EPYC, Intel Xeon).", "r²SCAN+rVV10 single point of a slab in our DFT code, 5 runs (60 to 160 atoms): 24 to 168 s each on 16 vCPUs (AMD EPYC, Intel Xeon).", "HSE06 band edges of NaCl, at listed points and over the zone, in our DFT code (2 atoms): 6 s on 16 vCPUs (AMD EPYC).", "HSE06 band edges of Pb₂ZrTiO₆, at listed points and over the zone, in our DFT code (10 atoms): 21 s on 16 vCPUs (AMD EPYC).", "HSE06 band edges of Pb₂ZrTiO₆ over the zone, without and with spin–orbit coupling, each started from r²SCAN, in our DFT code (10 atoms): 351 s on 16 vCPUs (Intel Xeon)."]}